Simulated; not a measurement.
{"property": "energy of slip along a plane", "host": "ZnO", "host_structure": "wurtzite", "slip": "slip by 1/3[-1 2 -1 0] on (1 0 -1 0), between its closer planes", "series": ["The slip by 1/3[-1 2 -1 0] on (1 0 -1 0), between its closer planes in wurtzite crystals", "Slip in wurtzite ZnO"], "definition": "It's the generalised stacking-fault energy: the excess over the perfect crystal, for each unit of area, as the crystal above a plane slips on that below. Its highest value is the unstable fault energy, and isn't a dislocation's Peierls barrier. On the straight path the atoms and the cell relax only along the normal. Its second half mirrors its first. On the free path they also relax sideways, at right angles to the vector. No atom relaxes along the vector, and the plane keeps its smallest cell, so a lower route may exist. Where the plane has unlike gaps between its layers of atoms, the curve is for one of them, which the structure shows.", "method": "r²SCAN, with plane waves and PAW, in a leaning periodic cell of 32 atoms with no vacuum, and one slip plane in its 22 Å. The learned potential PET-MAD mapped 121 shifts, up to 1.1 Å to either side of the straight path. Its lowest route gave the free path's starts. The plane waves faded out smoothly about a cutoff of 540 eV, with Gaussian smearing of 0.05 eV, and energies are taken to zero width. It was relaxed on 8×5×1 k-points, and its energy is on 14×9×1. The DFT code's search for lower electronic states ran on each final structure, and included magnetic ones. HSE06, PBEsol and LDA repeated the highest points as single points on r²SCAN's structures, at 510, 510 and 510 eV. The structures were scaled by 0.999 for PBEsol and 0.986 for LDA, which brings the pure host to that functional's own volume. HSE06 took the coarser mesh, and its energies add r²SCAN's change from that to the finer one. There is no spin–orbit coupling, and no vibration or temperature. Neighbours are listed out to 2.40 Å, or to 1.22 times the nearest one's distance if that is more.", "known_errors": "The energy of slip hasn't been checked against measurements. Cells half as long again moved six curves' tops by 0.3% on average. A search on a wider grid, with about four times the points, found no lower unbroken path for any of 20 curves drawn at random.", "geometry_r2SCAN": {"vector_in_the_printed_cells_ang": [-3.236, 0.0, 0.0], "its_length_ang": 3.236, "gap_between_the_atomic_planes_ang": 0.934}, "straight_path": {"highest_energy_mJ_per_m2": {"r2SCAN": 1655, "HSE06": 1620, "PBEsol": 1563, "LDA": 1735}, "agreement": "The methods agree on the sign. They span 172, or 10% of their mean size.", "its_share_of_the_vector": 0.5, "steepest_slope_r2SCAN_GPa": 25.41, "curve_r2SCAN": {"share_of_the_vector": [0.083, 0.167, 0.25, 0.333, 0.417, 0.5], "energy_mJ_per_m2": [457, 1055, 1398, 1563, 1635, 1655], "restoring_stress_GPa": [25.41, 17.4, 8.8, 4.04, 1.56, 0.0], "expansion_along_the_normal_ang": [0.15, 0.36, 0.51, 0.61, 0.66, 0.68], "gap_on_the_mesh_eV": [1.59, 1.58, 1.54, 1.43, 1.34, 1.3], "shortest_distance_across_the_plane_ang": ["Zn–O 1.85", "Zn–O 1.83", "Zn–O 1.83", "Zn–O 1.82", "Zn–O 1.82", "Zn–O 1.82"]}, "at_the_highest_point_r2SCAN": {"on_the_coarser_mesh_mJ_per_m2": 1655, "nearest_inequivalent_atoms": [{"element": "Zn", "height_ang": -2.64, "neighbours_ang": "1 O at 1.893, 1 O at 1.979, 2 O at 1.990", "bader_charge_e": 1.31}, {"element": "O", "height_ang": -2.63, "neighbours_ang": "1 Zn at 1.905, 1 Zn at 1.979, 2 Zn at 1.986", "bader_charge_e": -1.28}, {"element": "O", "height_ang": -0.85, "neighbours_ang": "1 Zn at 1.816, 1 Zn at 1.893, 1 Zn at 1.979", "bader_charge_e": -1.25}, {"element": "Zn", "height_ang": -0.83, "neighbours_ang": "1 O at 1.816, 1 O at 1.905, 1 O at 1.979", "bader_charge_e": 1.22}, {"element": "O", "height_ang": 0.87, "neighbours_ang": "1 Zn at 1.816, 1 Zn at 1.893, 1 Zn at 1.979", "bader_charge_e": -1.26}, {"element": "Zn", "height_ang": 2.66, "neighbours_ang": "1 O at 1.893, 1 O at 1.979, 2 O at 1.990", "bader_charge_e": 1.31}], "cell_ang": [[3.236, 0.0, 0.0], [0.0, 5.212, 0.0], [-1.618, 0.0, 23.1]], "atoms_ang": ["Zn 0.000 2.613 0.461", "O 0.000 0.634 0.468", "Zn 0.000 0.007 2.336", "O 0.000 3.240 2.329", "Zn 1.618 2.613 3.264", "O 1.618 0.634 3.272", "Zn 1.618 0.007 5.139", "O 1.618 3.240 5.128", "Zn 0.000 2.613 6.070", "O 0.000 0.634 6.082", "Zn 0.000 0.007 7.939", "O 0.000 3.240 7.925", "Zn 1.618 2.613 8.899", "O 1.618 0.634 8.906", "Zn 1.618 0.007 10.706", "O 1.618 3.240 10.685", "Zn 1.618 2.613 12.389", "O 1.618 0.634 12.410", "Zn 1.618 0.007 14.196", "O 1.618 3.240 14.189", "Zn 0.000 2.613 15.155", "O 0.000 0.634 15.170", "Zn 0.000 0.007 17.025", "O 0.000 3.240 17.013", "Zn 1.618 2.613 17.956", "O 1.618 0.634 17.966", "Zn 1.618 0.007 19.831", "O 1.618 3.240 19.822", "Zn 0.000 2.613 20.759", "O 0.000 0.634 20.766", "Zn 0.000 0.007 22.633", "O 0.000 3.240 22.627"]}}, "free_path": {"highest_energy_mJ_per_m2": {"r2SCAN": 1534, "HSE06": 1489, "PBEsol": 1444, "LDA": 1617}, "agreement": "The methods agree on the sign. They span 173, or 11% of their mean size.", "its_share_of_the_vector": 0.5, "curve_r2SCAN": {"share_of_the_vector": [0.083, 0.167, 0.25, 0.333, 0.417, 0.5, 0.583, 0.667, 0.75, 0.833, 0.917], "energy_mJ_per_m2": [443, 998, 1309, 1455, 1517, 1534, 1517, 1455, 1309, 998, 443], "restoring_stress_GPa": [23.89, 15.86, 7.86, 3.5, 1.3, 0.0, -1.3, -3.5, -7.86, -15.86, -23.89], "expansion_along_the_normal_ang": [0.13, 0.32, 0.46, 0.56, 0.62, 0.63, 0.62, 0.56, 0.46, 0.32, 0.13], "move_to_the_side_ang": [0.0, 0.0, 0.0, 0.0, 0.0, 0.0, 0.0, 0.0, 0.0, 0.0, 0.0], "gap_on_the_mesh_eV": [1.6, 1.58, 1.55, 1.53, 1.49, 1.46, 1.49, 1.53, 1.55, 1.58, 1.6], "shortest_distance_across_the_plane_ang": ["Zn–O 1.86", "Zn–O 1.85", "Zn–O 1.84", "Zn–O 1.84", "Zn–O 1.83", "Zn–O 1.83", "Zn–O 1.83", "Zn–O 1.84", "Zn–O 1.84", "Zn–O 1.85", "Zn–O 1.86"]}, "at_the_highest_point_r2SCAN": {"on_the_coarser_mesh_mJ_per_m2": 1534, "nearest_inequivalent_atoms": [{"element": "Zn", "height_ang": -3.57, "neighbours_ang": "2 O at 1.966, 2 O at 1.990", "bader_charge_e": 1.29}, {"element": "O", "height_ang": -2.61, "neighbours_ang": "1 Zn at 1.915, 3 Zn at 1.990", "bader_charge_e": -1.28}, {"element": "Zn", "height_ang": -2.6, "neighbours_ang": "1 O at 1.904, 2 O at 1.984, 1 O at 1.989", "bader_charge_e": 1.31}, {"element": "O", "height_ang": -0.84, "neighbours_ang": "1 Zn at 1.830, 1 Zn at 1.870, 1 Zn at 1.904", "bader_charge_e": -1.25}, {"element": "Zn", "height_ang": -0.81, "neighbours_ang": "1 O at 1.830, 1 O at 1.870, 1 O at 1.915", "bader_charge_e": 1.23}, {"element": "O", "height_ang": 0.87, "neighbours_ang": "1 Zn at 1.830, 1 Zn at 1.870, 1 Zn at 1.904", "bader_charge_e": -1.26}], "cell_ang": [[3.236, 0.0, 0.0], [0.0, 5.212, 0.0], [-1.618, 0.0, 23.051]], "atoms_ang": ["Zn 0.000 2.604 0.491", "O 0.000 0.625 0.498", "Zn 0.000 -0.002 2.366", "O 0.000 3.231 2.359", "Zn 1.618 2.605 3.293", "O 1.618 0.625 3.302", "Zn 1.618 -0.002 5.170", "O 1.618 3.232 5.158", "Zn 0.000 2.609 6.098", "O 0.000 0.627 6.111", "Zn 0.000 -0.008 7.970", "O 0.000 3.236 7.954", "Zn 1.618 2.636 8.933", "O 1.618 0.646 8.927", "Zn 1.618 0.005 10.731", "O 1.618 3.347 10.699", "Zn 1.618 2.611 12.374", "O 1.618 0.742 12.406", "Zn 1.618 0.031 14.173", "O 1.618 3.253 14.179", "Zn 0.000 2.598 15.136", "O 0.000 0.631 15.152", "Zn 0.000 0.003 17.008", "O 0.000 3.233 16.995", "Zn 1.618 2.604 17.936", "O 1.618 0.627 17.948", "Zn 1.618 -0.001 19.813", "O 1.618 3.231 19.804", "Zn 0.000 2.604 20.740", "O 0.000 0.626 20.747", "Zn 0.000 -0.002 22.614", "O 0.000 3.231 22.608"]}}, "perfect_crystal_r2SCAN": {"space_group": "P6_3mc (186)", "unstrained_cell_to_which_the_indices_refer": {"a_ang": 3.236, "b_ang": 3.236, "c_ang": 5.212, "alpha": 90.0, "beta": 90.0, "gamma": 120.0}, "bulk_modulus_at_fixed_shape_and_sites_GPa": 150, "unstrained_gap_eV": 1.26, "atoms": [{"element": "Zn", "neighbours_ang": "3 O at 1.971, 1 O at 1.979", "bader_charge_e": 1.29}, {"element": "O", "neighbours_ang": "3 Zn at 1.971, 1 Zn at 1.979", "bader_charge_e": -1.29}]}, "run_times": ["r²SCAN relaxation of the perfect crystal, in the DFT code (4 atoms): 13 s on 8 vCPUs (AMD EPYC).", "a search of paths of slip on the learned potential PET-MAD (20 atoms): 31 s on 16 vCPUs (Intel Xeon).", "r²SCAN single points of the perfect crystal, in the DFT code (32 atoms): 70 s on 8 vCPUs (AMD EPYC 9755).", "r²SCAN relaxations and single points along a slip, in the DFT code, 17 runs (32 atoms): 76 to 288 s each on 16 vCPUs (AMD EPYC, AMD EPYC 9755, Intel Xeon, Intel Xeon 6975P-C).", "HSE06 single points on r²SCAN's structures, in the DFT code (32 atoms): 1,912 s on 16 vCPUs (Intel Xeon).", "PBEsol search for the perfect crystal's volume, in the DFT code (4 atoms): 4 s on 8 vCPUs (AMD EPYC).", "PBEsol single points on r²SCAN's structures, in the DFT code (32 atoms): 286 s on 16 vCPUs (Intel Xeon 6975P-C).", "LDA search for the perfect crystal's volume, in the DFT code (4 atoms): 6 s on 8 vCPUs (AMD EPYC).", "LDA single points on r²SCAN's structures, in the DFT code (32 atoms): 237 s on 16 vCPUs (Intel Xeon 6975P-C)."]}